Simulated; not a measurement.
{"formula": "Fr3Sb2Br9", "space_group": "P-3m1", "property": "band gap", "method": {"name": "HSE06, without phonons or spin–orbit coupling, but for the values that name the coupling", "program": "dft", "known_error": "In our tests on 31 oxides and halides of Zn, Cd, Ga, In, Ge, Sn or Sb, HSE06's gap was nearly always narrower than the measured one, by 0.55 eV on average."}, "notes": ["The change that spin–orbit coupling makes to the gap is from HSE06 made self-consistent with it.", "The remaining notes are on the crystal's structure and ground state.", "Nearly all the compounds of Fr from which the hull is built are copies of like elements' compounds, so a missing competing phase is likelier than usual."], "values": {"band_gap_eV": 2.42, "gap_type": "direct", "valence_top_at": "Γ", "conduction_bottom_at": "Γ", "least_direct_gap_eV": 2.42, "band_gap_with_spin_orbit_eV": 2.27, "gap_type_with_spin_orbit": "indirect", "least_direct_gap_with_spin_orbit_eV": 2.31}, "structure": {"cell": {"a": 7.884, "c": 9.717}, "sites": [["Fr", "1a", 0, 0, 0], ["Fr", "2d", "1/3", "2/3", 0.33], ["Sb", "2d", "1/3", "2/3", 0.8099], ["Br", "3e", 0.5, 0, 0], ["Br", "6i", 0.1688, 0.8312, 0.6616]], "relaxed_in": "r²SCAN+rVV10", "starting_structure": "a guess, made by putting other elements into another crystal's structure, with its cell estimated from like compounds, by learned potentials and a fit to DFT's volumes"}, "ground_state": {"method": "r²SCAN+rVV10", "program": "dft", "energy_above_hull_meV_per_atom": 0, "band_gap_eV": 2.05, "band_gap_with_spin_orbit_eV": 1.92, "magnetic_order": "none"}, "run_times": {"this_property": ["HSE06 single point with band energies, 2 runs (14 atoms): 18 s (18 k-points, bands at 2 k-points) and 18 s (9 k-points, bands at 1 k-point) on 32 vCPUs (Intel Xeon).", "HSE06+SOC single point with band energies (14 atoms, 9 k-points, bands at 1 k-point): 4.8 min on 32 vCPUs (Intel Xeon).", "Together these used 2.9 vCPU-hours."]}}